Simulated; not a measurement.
{"formula": "K2GeSi3O9", "space_group": "P6_3/m", "property": "Bader charges", "method": {"name": "r²SCAN, with Bader's analysis of the density", "program": "our DFT code", "known_error": "In our tests on over 100 crystals, our DFT code's and VASP's mean charges of an element differed by 0.01 e in the median, and by about 0.3 e at most, in perchlorates, where our DFT code's match a calculation with all the electrons."}, "notes": ["Sites are numbered by element in the order of the structure's list, and are given only where an element's atoms differ by 0.05 e or more.", "A Bader charge is not an oxidation state: in a salt it's usually smaller, and in an alloy it also counts how the atoms share the space.", "Our own script averages the atoms' charges, and gives any maximum of the density on a bond between two like atoms of a non-metal or metalloid to those atoms.", "The remaining notes are on the crystal's structure and ground state.", "The gap in r²SCAN is typically 20 to 30% too narrow, by our tests."], "values": {"mean_charges_e": {"K": 0.88, "Ge": 2.69, "Si": 3.33, "O": -1.6}, "charges_of_unlike_sites_e": {"O1": -1.7, "O2": -1.56}, "mean_basin_volumes_Å3": {"K": 19.1, "Ge": 5.8, "Si": 2.8, "O": 15.2}}, "structure": {"cell": {"a": 6.701, "c": 9.73}, "sites": [["K", "4f", "1/3", "2/3", 0.0567], ["Ge", "2b", 0, 0, 0], ["Si", "6h", 0.371, 0.1292, 0.25], ["O", "6h", 0.4887, 0.4112, 0.25], ["O", "12i", 0.018, 0.7779, 0.6088]], "relaxed_in": "r²SCAN", "starting_structure": "a guess, made by putting other elements into another crystal's structure, and relaxing or resizing it with learned potentials"}, "ground_state": {"method": "r²SCAN", "program": "our DFT code", "energy_above_hull_meV_per_atom": 0, "magnetic_order": "none"}, "run_times": {"this_property": ["Our DFT code, r²SCAN single point with Bader charges (30 atoms, 144 k-points): 10 s on 16 vCPUs (AMD EPYC)."]}}